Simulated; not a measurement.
{"formula": "HgGeF5", "space_group": "P-1", "property": "orbital make-up of the electronic states", "method": {"name": "r²SCAN+rVV10, with Löwdin's projections of the states", "program": "our DFT code", "known_error": "In our tests on 61 crystals, our DFT code and VASP agreed within 0.05 eV on a centre and 1 point on a share nine times in ten, but another choice of orbitals often changes a share by 10 to 60% of itself, and typically moves a centre by 0.1 eV, or by 0.3 for an early metal's d and 0.7 for a metal's p."}, "notes": ["Our DFT code projects the states on free atoms' orbitals, made orthogonal by Löwdin's method, and our own script averages over energy, so counts and shares are approximate.", "A shell's centre is the mean energy of the middle 80% of its filled states, over all its element's atoms, and its marks are the means around their 10% and 90% points. Its count includes its share of the bonds, so a formally empty shell has one too.", "What a shell has below the lowest energy that is counted, as in the 2s bands of N, O and F, is left out, so its count can be short.", "Energies are from the valence-band top, and states are counted down to −12 eV, or −17 for Hg 5d and Ge 4s. A shell may have gaps between its marks, so its centre is a mean and needn't be a level. Weight in a distant band can pull a mark far out, and the centre too.", "The shares of the highest filled and the lowest empty state are means over any states that are degenerate with them. Those within 0.3 eV can differ, since a flatter band nearby can outweigh that state.", "These states are calculated without spin–orbit coupling, which would split Hg 5d.", "The remaining notes are on the crystal's structure and ground state.", "The gap of a halide in r²SCAN+rVV10 is typically 25 to 35% too narrow, by our tests."], "caution": "Some of these results are doubtful; see the notes after them.", "structure": {"cell": {"a": 5.506, "b": 5.641, "c": 7.128, "alpha": 69.27, "beta": 80.82, "gamma": 92.34}, "sites": [["Hg", "2i", 0.4124, 0.5965, 0.3385], ["Ge", "1a", 0, 0, 0], ["Ge", "1b", 0, 0, 0.5], ["F", "2i", -0.0138, 0.3324, 0.3896], ["F", "2i", 0.1143, 1.0483, 0.7242], ["F", "2i", 0.2427, 0.7961, 0.0646], ["F", "2i", 0.2033, 0.2633, 0.9669], ["F", "2i", 0.3087, 0.0401, 0.3724]], "relaxed_in": "r²SCAN+rVV10", "starting_structure": "a guess, made by putting other elements into another crystal's structure, and relaxing or resizing it with learned potentials"}, "values": {"filled_shells": {"Hg 5d": {"electrons_per_atom": 9.9, "centre_eV": -4.43, "lower_mark_eV": -5.8, "upper_mark_eV": -2.8}, "Ge 4s": {"electrons_per_atom": 0.5, "centre_eV": -8.96, "lower_mark_eV": -9.7, "upper_mark_eV": -6.5}, "Ge 4p": {"electrons_per_atom": 0.7, "centre_eV": -5.96, "lower_mark_eV": -8.0, "upper_mark_eV": -3.9}, "F 2p": {"electrons_per_atom": 5.6, "centre_eV": -3.89, "lower_mark_eV": -6.7, "upper_mark_eV": -2.4}}, "shares_within_0.3_eV_of_the_valence_band_top_percent": {"F 2p": 26, "Hg 5d": 4, "the rest": 69}, "shares_within_0.3_eV_of_the_conduction_band_bottom_percent": {"F 2p": 11, "Ge 4s": 8, "Ge 4p": 3, "Hg 5d": 3, "the rest": 75}, "shares_of_the_highest_filled_state_percent": {"F 2p": 24, "Hg 5d": 5, "the rest": 71}, "shares_of_the_lowest_empty_state_percent": {"F 2p": 11, "Ge 4s": 10, "Ge 4p": 3, "Hg 5d": 2, "the rest": 74}}, "ground_state": {"method": "r²SCAN+rVV10", "program": "our DFT code", "energy_above_hull_meV_per_atom": 0, "magnetic_order": "none"}, "notes_on_the_results": {"notes": ["The rest of the states lies in shells that aren't named, such as most elements' outer s, or in no orbital, as between the atoms. At the valence-band top and conduction-band bottom it is so large that the named shells are a poor description. Most metals' empty p shells aren't projected on, so their neighbours' counts and shares take in part of that weight.", "The remaining notes are on the crystal's structure and ground state.", "The crystal's relaxation moved far from the starting structure."]}, "run_times": {"this_property": ["Our DFT code, r²SCAN+rVV10 single point with density of states (14 atoms, 100 k-points, 990-point k-mesh for the density of states): 64 s on 16 vCPUs (Intel Xeon)."]}}